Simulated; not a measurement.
{"series": "Wet etching by water, helped by NH₃, with 3 further water molecules: Si–GeH₃, with OH or GeH₃ on the centre", "what_changes": "the number of GeH₃ groups on the centre", "about": "These values are gathered from the members' own records, and the series may have further members that aren't given here. A pair of members is compared in the methods that have both. The methods disagree on it if two put it in opposite orders, each by more than any stated margin, and it's otherwise too close to tell if one is within that margin. Signs are counted likewise. A percentage is null where the mean size is within the margin. Agreement between methods doesn't show that they're right.", "quantities": [{"quantity": "the free-energy barrier at 25 °C, in kJ/mol, as the largest rise from the separate reactants, their complex or an intermediate", "methods_and_checks": ["Each cluster is a free molecule, whose name gives the bond that breaks after a dash, or as atoms 1 and 2 of its SMILES, and one step's rate isn't a film's etch rate. The functionals' values are def2-TZVPD single points by PySCF 2.15.1, in SMD water unless another continuum is named, on B3LYP-D4's structures, which a learned potential proposed, and with B3LYP-D4's vibrations. Any CCSD(T) is Psi4 1.11's DLPNO, with MP2's correction to the basis limit and ωB97M-V's solvation. The separate reactants are the cluster alone, and the etchant with its waters, each at 1 mol/L but for water, which is pure. Every method's barrier is along the path whose top is the lowest found by ωB97M-V, though it may start from a minimum beside that path, and every method's highest free energy is on that same path, which needn't be the lowest by the other methods. These calculations missed their check against measurements. ωB97M-V's barriers are 13 kJ/mol (17%) off on average for molecules in water, and order 49 of 53 clearly different pairs rightly, but its differences are about as far off as the measured ones are large. Against films' etch rates it's 27 kJ/mol (30%) off for Si, Ge and their compounds, and 44 (54%) too low for metals' oxides. It orders only 24 of 35 clear pairs of films rightly, and wrongly makes nitride faster than silica in dilute HF, and Ge slower than Si in H₂O₂.", "Water's own path also runs in such a bath, so a barrier above water's doesn't mean that this etchant slows the step."], "members": [{"member": "Si(OH)₃–GeH₃", "note": "Associative.", "ωB97M-V": 58.2, "PBE0-D3(BJ)": 61.7, "LC-ωPBE-D3(BJ)": 62.3, "ωB97M-V in C-PCM": 58.5}, {"member": "Si(GeH₃)(OH)₂–GeH₃", "note": "Associative.", "ωB97M-V": 57.1, "PBE0-D3(BJ)": 57.2, "r²SCAN-D4": 53.1, "LC-ωPBE-D3(BJ)": 58.4, "ωB97M-V in C-PCM": 59.2}, {"member": "Si(GeH₃)₂(OH)–GeH₃", "note": "Direct.", "ωB97M-V": 56.4, "PBE0-D3(BJ)": 53.3, "r²SCAN-D4": 44.4, "LC-ωPBE-D3(BJ)": 60.3, "ωB97M-V in C-PCM": 54.2}, {"member": "Si(GeH₃)₃–GeH₃", "note": "Associative.", "ωB97M-V": 90.7, "PBE0-D3(BJ)": 88.3, "r²SCAN-D4": 83.5, "LC-ωPBE-D3(BJ)": 104.6, "ωB97M-V in C-PCM": 89.9}]}, {"quantity": "the path's highest free energy above the separate reactants at 25 °C, in kJ/mol", "methods_and_checks": ["Each cluster is a free molecule, whose name gives the bond that breaks after a dash, or as atoms 1 and 2 of its SMILES, and one step's rate isn't a film's etch rate. The functionals' values are def2-TZVPD single points by PySCF 2.15.1, in SMD water unless another continuum is named, on B3LYP-D4's structures, which a learned potential proposed, and with B3LYP-D4's vibrations. Any CCSD(T) is Psi4 1.11's DLPNO, with MP2's correction to the basis limit and ωB97M-V's solvation. The separate reactants are the cluster alone, and the etchant with its waters, each at 1 mol/L but for water, which is pure. Every method's barrier is along the path whose top is the lowest found by ωB97M-V, though it may start from a minimum beside that path, and every method's highest free energy is on that same path, which needn't be the lowest by the other methods. These calculations missed their check against measurements. ωB97M-V's barriers are 13 kJ/mol (17%) off on average for molecules in water, and order 49 of 53 clearly different pairs rightly, but its differences are about as far off as the measured ones are large. Against films' etch rates it's 27 kJ/mol (30%) off for Si, Ge and their compounds, and 44 (54%) too low for metals' oxides. It orders only 24 of 35 clear pairs of films rightly, and wrongly makes nitride faster than silica in dilute HF, and Ge slower than Si in H₂O₂.", "Water's own path also runs in such a bath, so a barrier above water's doesn't mean that this etchant slows the step."], "members": [{"member": "Si(OH)₃–GeH₃", "ωB97M-V": 58.2, "PBE0-D3(BJ)": 61.7, "LC-ωPBE-D3(BJ)": 62.3, "ωB97M-V in C-PCM": 58.5}, {"member": "Si(GeH₃)(OH)₂–GeH₃", "ωB97M-V": 57.1, "PBE0-D3(BJ)": 57.2, "r²SCAN-D4": 51.7, "LC-ωPBE-D3(BJ)": 58.4, "ωB97M-V in C-PCM": 59.2}, {"member": "Si(GeH₃)₂(OH)–GeH₃", "ωB97M-V": 56.4, "PBE0-D3(BJ)": 53.3, "r²SCAN-D4": 44.4, "LC-ωPBE-D3(BJ)": 60.3, "ωB97M-V in C-PCM": 54.2}, {"member": "Si(GeH₃)₃–GeH₃", "ωB97M-V": 90.7, "PBE0-D3(BJ)": 88.3, "r²SCAN-D4": 83.5, "LC-ωPBE-D3(BJ)": 104.6, "ωB97M-V in C-PCM": 89.9}]}]}